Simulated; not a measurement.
{"title": "Electromigration barriers: the divacancy in RuAl", "crystal": {"formula": "RuAl", "structure": "CsCl type", "space group": "Pm-3m (221)", "r²SCAN conventional cell's edges in Å, and its angles": [2.983, 2.983, 2.983, 90.0, 90.0, 90.0]}, "method": "Plane-wave PAW DFT in our DFT code, in a periodic cell of 108 sites, at the perfect crystal's lattice at 0 K, with no spin–orbit coupling or zero-point energy. The learned potential PET-MAD proposed the starting structures, and gives none of the values. Structures and vibrations are r²SCAN's, without spin, with 0.25 eV of Gaussian smearing and k-points about 0.25 Å⁻¹ apart. Energies are single points on an interpolated mesh that is three times as fine, extrapolated from 0.15 eV of smearing to none, each with a search for lower electronic and magnetic states at 0.35 Å⁻¹. PBEsol and RPBE take those structures, scaled to their own volumes of the crystal. The smooth cutoff's middle is 450 eV in r²SCAN and 360 eV in the others. Each energy is corrected to zero pressure, by r²SCAN's stress and bulk modulus. The vibrations of form 2 were run separately.", "lab_check": "This method missed its lab check. The main method differed from the measured values of 12 energies of vacancies' formation and migration by 12% on average; 5 elements' activation energies of self-diffusion by 3% on average; 5 elements' diffusion coefficients at high temperatures by a factor of 6.9 on average (all too low); 7 tracers' activation energies in compounds by 27% on average (5 too high); and 4 tracers' diffusion coefficients in compounds by a factor of 110 on average (all too low). Those are in Al, Co, Cu, Mo, MoSi2, Ni2Si, Ni3Al, NiAl, TiAl and W, and we found no firm value for Ru, Rh or Ir. Only the compounds' tracers were outside our limits. Compounds were taken as exactly stoichiometric, though a slight excess of one element can move their energies by more than these misses.", "our_tests": "In r²SCAN, in five or six crystals of high symmetry, cells of over twice the size moved 24 single defects' formation energies by 2% on average (0.13 eV at most), and 10 vacancies' barriers by 2% (0.08 eV). One of those cells' 9 searches for an interstitial missed its lowest form, by 0.2 eV. Denser k-points moved such energies by under 1% on average, and prefactors by up to threefold. A second search, on another potential, repeated 20 of 20 defects' barriers, and VASP's single points differed on 13 by under 1% on average (0.04 eV at most). A search can still miss a lower form or route. ", "about": "As this defect travels it carries 1 Al atom the other way and 1 Ru atom the other way. A migration barrier is the highest saddle of the lowest route found on which the defect advances without end, over the lowest form that has the same atoms, which needn't lie on that route. How much it carries depends on its number too, so the activation energy adds its formation energy, with atoms taken from or given to the bulk. That is an effective energy at 300 °C, with the chemical potentials that the bulk's single defects set at the exact composition. Rates are from classical harmonic transition-state theory, with the forms in equilibrium with each other, and are poor for barriers under about 0.15 eV. All methods use r²SCAN's vibrations of all the free atoms, in which any mode under 1.0 THz counts as that, but for a saddle's unstable one. Diffusion is that of a walk on the listed hops. A hop with no prefactor of its own takes that of r²SCAN's limiting one, and a form with no vibrations of its own takes the entropy of r²SCAN's lowest. The walk's count of parallel paths can be threefold off. The temperatures stand for a working chip, an accelerated test and the hottest step in making its wiring, at zero pressure. The current's force isn't calculated here. Lengths are in Å, volumes in Å³, charges in e and moments in μB. Bader charges are rough, and are left out where the program found their basins unstable. In r²SCAN the divacancy rests at 0 K as 2 × Ru vacancy and Ru on Al's site, which is 0.91 eV lower, and its barrier counts from there.", "search": {"about": "The potential tried hops of near atoms of either element into an empty site, and of two in a chain where one alone fell back. The defect had to stay within about 5 Å across, with at most three further misplaced atoms or empty sites. It sought no saddle over 7 eV. r²SCAN screened the likely hops by single points, and refined the lowest routes by climbing-image elastic bands.", "on the potential": {"forms": 273, "elastic bands": 806}, "in r²SCAN": {"single points": 29, "relaxations": 6, "elastic bands": 4}}, "effective formation energy of its lowest form, eV": {"r²SCAN": 3.69, "PBEsol": 3.82, "RPBE": 3.48, "spread": "0.35 eV, or 9% of their mean size"}, "binding energy of form 1 against its parts far apart (2 × Ru vacancy and Ru on Al's site), in eV, positive if bound": {"r²SCAN": 0.34, "PBEsol": 0.49, "RPBE": 0.39}, "supercell": [[8.9491, 8.9491, 0.0], [8.9491, 0.0, 8.9491], [8.9491, -8.9491, 0.0]], "perfect crystal, in r²SCAN": {"Al": {"mean Bader charge": 2.12, "mean Bader volume": 4.7}, "Ru": {"mean Bader charge": -2.12, "mean Bader volume": 21.8}}, "forms, with energies over each method's lowest": [{"form": 1, "energy, eV": {"r²SCAN": 0.0, "PBEsol": 0.0, "RPBE": 0.0}, "in r²SCAN": {"parts": [{"part": "Ru vacancy", "neighbours": {"Al": "4 at 2.59, 4 at 2.62", "Ru": "4 at 2.95, 1 at 2.99"}, "neighbours in the perfect cell": {"Al": "8 at 2.58", "Ru": "6 at 2.98"}, "neighbours' mean Bader charges": {"Al": 1.98, "Ru": -2.32}}, {"part": "Ru vacancy", "neighbours": {"Ru": "1 at 2.36, 4 at 2.96, 1 at 2.97", "Al": "2 at 2.57, 1 at 2.59, 4 at 2.62"}, "neighbours in the perfect cell": {"Al": "8 at 2.58", "Ru": "6 at 2.98"}, "neighbours' mean Bader charges": {"Ru": -1.74, "Al": 1.98}}, {"part": "Ru on Al's site", "neighbours": {"Ru": "3 at 2.49, 4 at 2.69", "Al": "3 at 2.85"}, "Bader charge": -0.07, "Bader volume": 16.0, "moment": 1.1}], "the parts' distances from each other, from an antisite's lattice site": [2.98, 4.95, 2.58], "structure": {"elements, in order": "Al53Ru53", "positions": [[4.5152, -1.4934, 1.5247], [4.4679, 1.4833, 1.4865], [13.4224, -7.4486, 4.4878], [13.4294, -4.4555, 1.4955], [7.4584, -4.482, 1.4922], [7.4513, -1.4919, 1.5059], [7.4618, -1.4892, 4.4704], [7.4524, 1.4999, 1.4872], [7.4574, 1.4878, 4.4748], [16.3932, -7.4485, 7.4586], [7.4601, 4.4684, 1.4846], [16.4058, -4.4711, 4.4753], [16.4018, -1.5002, 1.5046], [10.4437, -4.4576, 1.4883], [10.4401, -4.4819, 4.4738], [10.4451, -1.4936, 1.4871], [10.4261, -1.4919, 4.4808], [10.4072, -1.4935, 7.4167], [10.4347, 1.49, 1.4974], [10.4448, 1.4998, 4.4799], [10.4455, 1.4833, 7.4638], [10.4349, 4.4744, 1.4972], [10.4475, 4.4685, 4.4722], [19.3858, -4.4553, 7.4516], [10.4073, 7.4606, 1.5251], [19.3767, -1.5001, 4.4794], [13.4298, -4.461, 4.4945], [13.4208, -4.4737, 7.4606], [13.4165, -1.4911, 1.4857], [13.4288, -1.4876, 4.4804], [13.4516, -1.4846, 7.4297], [13.428, 1.4886, 1.498], [13.4177, 1.5015, 4.4746], [13.431, 1.4844, 7.4503], [13.4265, 4.473, 1.4986], [13.4142, 4.4667, 4.4691], [13.4414, 4.5027, 7.4398], [13.4498, 7.4395, 4.4887], [22.3682, -1.4929, 7.4624], [16.3866, -4.461, 7.4515], [16.3917, -1.5068, 4.4894], [16.4007, -1.4876, 7.4526], [16.3966, 1.4959, 1.4814], [16.4112, 1.4959, 4.47], [16.4067, 1.5015, 7.4635], [16.4215, 4.4651, 4.4597], [16.4122, 4.4667, 7.4671], [16.3925, 7.4395, 7.4315], [19.3955, -1.4912, 7.4648], [19.4002, 1.4955, 4.485], [19.3832, 1.4885, 7.4532], [19.3827, 4.473, 7.4546], [22.3754, 1.4846, 7.4552], [0.0275, 0.0011, 0.0119], [1.6222, 1.3575, 1.3609], [2.9711, 0.001, 2.9557], [2.9698, 2.9745, 0.0129], [5.9544, -5.951, -0.0018], [5.9324, -2.9662, 0.003], [5.9706, -2.9969, 2.9835], [5.9409, -0.0115, 0.0007], [5.9472, 0.012, 2.9858], [5.9655, 0.0005, 5.9665], [5.9287, 2.972, -0.0005], [5.9547, 2.9886, 2.9876], [5.9734, 5.9688, 0.0014], [8.9458, -5.9586, -0.0139], [9.0199, -6.0334, 2.9127], [8.9414, -2.9845, -0.0013], [8.9528, -2.9964, 2.9794], [8.9486, -2.9971, 5.9615], [8.9449, -0.0019, 0.0025], [8.9485, -0.0002, 2.9836], [8.9461, 0.012, 5.9849], [8.9628, 2.9989, -0.0017], [8.9405, 2.9821, 2.9917], [8.9444, 2.9887, 5.9774], [8.9838, 5.9997, 0.0001], [8.9454, 5.9639, 2.9867], [11.9457, -5.9585, 2.9864], [11.9341, -5.951, 5.9779], [11.9326, -2.9891, -0.0004], [11.9334, -2.9844, 2.9907], [11.9293, -2.9662, 5.9998], [11.9312, 0.0026, 0.001], [11.9295, -0.0018, 2.9873], [11.9315, -0.0115, 5.9911], [11.9317, 2.9788, 0.0005], [11.9338, 2.999, 2.9694], [11.9326, 2.972, 6.0036], [11.9321, 5.9996, 2.9483], [11.9309, 5.9689, 5.9587], [14.9177, -5.9669, 5.9634], [14.9122, -2.9838, 2.9827], [14.9088, -2.9868, 5.9725], [14.9278, -0.0048, 0.001], [14.9208, -0.0022, 2.9833], [14.9169, 0.0126, 5.9643], [14.932, 2.9789, 2.9865], [14.9212, 2.9859, 5.9602], [14.9226, 5.9554, 5.9587], [17.8984, -2.9838, 5.969], [17.8821, -0.001, 2.9991], [17.8978, -0.0023, 5.9605], [17.8948, 2.979, 5.9492], [20.8805, -0.0049, 5.9538]]}}}, {"form": 2, "energy, eV": {"r²SCAN": 0.16, "PBEsol": 0.09, "RPBE": 0.05}, "in r²SCAN": {"parts": ["Ru vacancy", "Ru vacancy", {"part": "Ru on Al's site", "moment": -0.68}], "the parts' distances from each other, from an antisite's lattice site": [4.22, 2.58, 2.58], "its vibrations' entropy over form 1's, with thermal expansion, in k": 0.4, "its share of these defects at 300 °C": 0.03}}, {"form": 3, "energy, eV": {"r²SCAN": 0.18, "PBEsol": 0.19, "RPBE": 0.15}, "in r²SCAN": {"parts": ["Ru vacancy", "Ru vacancy", {"part": "Ru on Al's site", "moment": 1.2}], "the parts' distances from each other, from an antisite's lattice site": [2.98, 2.58, 2.58]}}, {"form": 4, "energy, eV": {"r²SCAN": 0.91, "PBEsol": 0.91, "RPBE": 0.74}, "in r²SCAN": {"parts": ["Al vacancy", "Ru vacancy"], "the parts' distances from each other": [2.58]}}, {"form": 5, "energy, eV": {"r²SCAN": 2.44, "PBEsol": 2.33, "RPBE": 2.11}, "in r²SCAN": {"parts": ["Al vacancy", "Al vacancy", "Al on Ru's site"], "the parts' distances from each other, from an antisite's lattice site": [2.98, 2.58, 2.58], "other atoms far off any site, with that distance": [["Al", 0.71]]}}], "hops, with energies likewise": [{"hop": 1, "from form": 4, "to form": 3, "moves": ["Ru goes 2.4 Å along about ⟨1-11⟩, from Ru's site to Al's site"], "saddle, eV": {"r²SCAN": 1.77, "PBEsol": 1.72, "RPBE": 1.52}}, {"hop": 2, "from form": 4, "to form": 5, "moves": ["Al goes 2.05 Å, from Al's site to Ru's site"], "saddle, eV": {"r²SCAN": 2.45, "PBEsol": 2.32, "RPBE": 2.1}, "r²SCAN Vineyard prefactor from form 1, THz": 6500.0}, {"hop": 3, "from form": 4, "to form": 4, "moves": ["Al goes 3.04 Å along about ⟨100⟩, from Al's site to Al's site"], "saddle, eV": {"r²SCAN": 2.51, "PBEsol": 2.31, "RPBE": 2.12}, "r²SCAN Vineyard prefactor from form 1, THz": 6000.0}], "directions": {"in any direction": {"the hops in one period of r²SCAN's route, each in some orientation and sense": [2, 2, 1, 1], "limiting hop": {"r²SCAN": 2, "PBEsol": 3, "RPBE": 2}, "migration barrier, eV": {"r²SCAN": 2.45, "PBEsol": 2.31, "RPBE": 2.1, "spread": "0.35 eV, or 15% of their mean size"}, "form 1 isn't on this route, whose barrier from its own lowest form is, in eV": {"r²SCAN": 2.27, "PBEsol": 2.13, "RPBE": 1.96}, "each method's limiting saddle over the plain divacancy, eV": {"r²SCAN": 1.54, "PBEsol": 1.41, "RPBE": 1.36}, "activation energy, with its formation, eV": {"r²SCAN": 6.14, "PBEsol": 6.14, "RPBE": 5.58, "spread": "0.56 eV, or 9% of their mean size"}, "r²SCAN migration volume": -6.3, "r²SCAN barrier in the fixed cell, with the structures' own k-points and smearing, eV": {"our DFT code": 2.37, "VASP's single points on our DFT code's structures": 2.35}, "rates": {"r²SCAN unstable mode, i THz": 1.8, "r²SCAN Vineyard prefactor from form 1, in the fixed cell, THz": 6500.0, "doubt": "This prefactor is over a hundred times our hops' median. Higher saddles tend to have larger ones, as they soften more of the vibrations. We haven't tested whether the harmonic approximation holds there, so these rates may be far off.", "prefactor with thermal expansion, as used, THz": 460.0, "prefactor in a method with another limiting hop or lowest form, from r²SCAN's vibrations of those, with thermal expansion, as used, THz": {"PBEsol": 850.0}, "log10 of the passages over one such saddle each way, per second, over the number of defects in the lowest form": {"100 °C": {"r²SCAN": -18.4, "PBEsol": -16.3, "RPBE": -13.8, "spread": 4.6}, "300 °C": {"r²SCAN": -6.9, "PBEsol": -5.4, "RPBE": -3.8, "spread": 3.1}, "400 °C": {"r²SCAN": -3.7, "PBEsol": -2.4, "RPBE": -1.1, "spread": 2.6}}}, "log10 of the defect's own diffusion coefficient at 300 °C, in cm²/s": {"r²SCAN": -22.7, "PBEsol": -21.2, "RPBE": -19.5}, "doubts": ["Some of these results are doubtful; see the notes after them."], "limiting saddle, in r²SCAN": {"moving atoms": [{"element": "Al", "off the straight line": 0.01, "neighbours": {"Ru": "2 at 2.47, 1 at 2.82, 1 at 2.92, 1 at 3.10", "Al": "2 at 2.72, 2 at 2.83"}, "Bader charge": 1.48, "Bader volume": 9.6}], "structure": {"elements, in order": "Al53Ru53", "positions": [[4.4584, -1.4831, 1.4931], [4.4909, 1.4958, 1.4959], [13.4153, -7.4641, 4.469], [13.4153, -4.4801, 1.485], [7.4293, -4.4274, 1.4944], [7.4545, -1.4832, 1.4913], [7.4546, -1.501, 4.4747], [7.4578, 1.4906, 1.4906], [7.4497, 1.5016, 4.4714], [16.389, -7.4016, 7.391], [7.4497, 4.4714, 1.5016], [16.4023, -4.4696, 4.4795], [16.389, -1.558, 1.5475], [10.4713, -4.4196, 1.4941], [10.4056, -4.5168, 4.4322], [10.4381, -1.4831, 1.4903], [10.4399, -1.4987, 4.4767], [10.4442, -1.4876, 7.4615], [10.4353, 1.49, 1.49], [10.4437, 1.4998, 4.4722], [10.4331, 1.5314, 7.414], [10.4437, 4.4721, 1.4998], [10.4446, 4.4784, 4.4784], [19.4026, -4.4647, 7.4527], [10.4332, 7.4139, 1.5313], [19.4027, -1.4966, 4.4845], [13.3809, -4.5058, 4.4432], [13.4341, -4.4905, 7.4953], [13.4381, -1.483, 1.4942], [13.4341, -1.4538, 4.4585], [13.3662, -1.4566, 7.4924], [13.4075, 1.4893, 1.4892], [13.4255, 1.484, 4.4688], [13.4076, 1.4931, 7.4659], [13.4256, 4.4688, 1.4839], [13.454, 4.442, 4.442], [13.4086, 4.457, 7.4905], [13.4085, 7.4905, 4.457], [22.4244, -1.4631, 7.486], [16.3926, -4.4716, 7.4579], [16.3927, -1.4911, 4.4774], [16.3993, -1.4884, 7.4607], [17.7542, 0.5823, 0.5822], [16.3784, 1.4944, 4.5217], [16.4036, 1.4913, 7.4659], [16.4417, 4.4275, 4.4275], [16.4037, 4.4747, 7.4481], [16.3971, 7.4536, 7.4536], [19.3901, -1.4891, 7.4599], [19.4203, 1.4942, 4.5295], [19.3872, 1.4903, 7.4659], [19.3889, 4.4768, 7.4504], [22.3872, 1.4942, 7.466], [2.9639, -2.972, 0.0039], [2.8678, 0.0741, 0.074], [2.9259, 0.0375, 2.9426], [2.926, 2.9425, 0.0374], [6.0208, -6.0088, 0.0432], [5.9514, -2.9679, -0.0078], [5.962, -2.9856, 2.9912], [5.948, -0.0007, -0.0007], [5.9579, -0.0031, 2.9827], [5.9779, 0.0007, 5.9706], [5.9579, 2.9827, -0.0031], [5.949, 2.9869, 2.9869], [5.978, 5.9707, 0.0007], [8.9609, -5.9575, 0.0789], [8.9577, -6.3043, 2.6449], [8.9451, -2.9815, -0.0055], [8.9476, -2.9963, 2.9728], [8.9479, -2.9869, 5.9622], [8.9447, -0.0018, -0.0019], [8.9467, -0.0012, 2.9912], [8.9449, -0.0005, 5.9748], [8.9466, 2.9911, -0.0013], [8.9475, 2.9834, 2.9834], [8.9491, 2.9942, 5.9759], [8.9449, 5.9747, -0.0005], [8.9492, 5.9759, 2.9942], [11.8646, -6.0186, 2.9306], [11.9326, -5.9569, 5.9673], [11.9441, -2.9658, -0.0091], [11.9327, -2.9818, 2.9922], [11.9398, -2.9909, 5.9582], [11.9436, -0.0021, -0.0021], [11.9351, -0.0028, 2.9813], [11.913, 0.004, 5.9771], [11.9351, 2.9813, -0.0029], [11.9448, 2.9847, 2.9847], [11.9465, 2.9982, 5.9637], [11.9465, 5.9637, 2.9982], [11.9608, 5.9704, 5.9705], [14.8915, -5.9435, 5.9587], [14.8916, -2.9904, 3.0056], [14.8826, -2.9771, 5.9719], [15.0341, 0.0543, 0.0543], [14.9698, 0.0433, 2.9403], [14.9005, -0.0078, 5.9811], [14.9735, 2.931, 2.931], [14.9111, 2.9912, 5.9634], [14.9042, 5.9523, 5.9523], [17.8946, -2.976, 5.9731], [17.9102, 0.0789, 2.9916], [17.8942, -0.0055, 5.9675], [17.8967, 2.9729, 5.9528], [20.8932, -0.009, 5.9833]]}}, "notes_on_the_results": {"doubts": ["Hop 3's Vineyard prefactor from form 1 is 6000 THz, about a hundredfold or more from our hops' median. With thermal expansion, as used, that hop's prefactor from that form is 850 THz. We haven't tested whether the harmonic approximation holds there, so the rates or diffusion that rest on it, in PBEsol and RPBE, may be far off."]}}}, "for reference, copper's vacancy, calculated alike": {"migration barrier, eV": {"r²SCAN": 0.81, "PBEsol": 0.82, "RPBE": 0.69}, "activation energy, with its formation, eV": {"r²SCAN": 1.96, "PBEsol": 2.07, "RPBE": 1.68}}, "doubts": ["Some of these results are doubtful; see the notes after them."], "notes_on_the_results": {"doubts": ["The search found other magnetic states, lower by up to 0.17 eV in r²SCAN and 0.04 eV in RPBE. Their energies are used, but their structures weren't relaxed again. r²SCAN tends to overstate metals' magnetism.", "Among the single defects, which set the chemical potentials: The search found other magnetic states, lower by up to 0.48 eV in r²SCAN, 0.15 eV in PBEsol and 0.24 eV in RPBE. Their energies are used, but their structures weren't relaxed again. r²SCAN tends to overstate metals' magnetism."]}, "run_times": ["r²SCAN relaxation of the crystal, and its stresses in each functional, in our DFT code (2 atoms): 25 s on 16 vCPUs (AMD EPYC).", "r²SCAN relaxation in our DFT code (108 atoms): 8 s on 16 vCPUs (AMD EPYC).", "r²SCAN single point, with a search for lower electronic states, in our DFT code, 9 runs (106 to 108 atoms): 24 to 51 s each on one H200.", "PBEsol single point, with a search for lower electronic states, in our DFT code, 9 runs (106 to 108 atoms): 12 to 24 s each on one H200.", "RPBE single point, with a search for lower electronic states, in our DFT code, 9 runs (106 to 108 atoms): 13 to 22 s each on one H200.", "r²SCAN vibrations in our DFT code, 5 runs (106 to 108 atoms): 10 to 286 s each on one H200.", "search for forms and paths on a learned potential (106 atoms): 3,763 s on 16 vCPUs (AMD EPYC).", "r²SCAN single points on proposed structures in our DFT code, 5 runs (106 atoms): 12 to 18 s each on one H200.", "r²SCAN relaxation in our DFT code, 6 runs (106 atoms): 9 to 13 s each on one H200.", "r²SCAN climbing-image elastic band in our DFT code, 4 runs (106 atoms): 20 to 29 s each on one H200."]}